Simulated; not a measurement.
{"material": "Im-3m W(110) on P4₁2₁2 MgAs₄(100)", "family": "metals on semiconductors and insulators", "design": {"substrate": "MgAs4", "film": "W", "fit": 1}, "method": "One abrupt interface between two stoichiometric slabs in vacuum, at 0 K, with the film strained to the substrate. Indices are on the axes of each space group's standard setting. Each crystal was relaxed beforehand in r²SCAN+rVV10 in VASP. The learned potential PET-MAD ranked its faces and endings, and with D3 chose the arrangement, and but for magnetic metals and some other magnets set the film's thinning and inner displacements and each slab's far face, which DFT holds as they are. r²SCAN+rVV10 in our DFT code (PAW, 480 eV, dipole correction) relaxed up to 6 Å on each side of the interface, and the same atoms of each slab alone, for up to three pairs of endings. The values are those of the pair with the highest work of separation less the cost of its two cuts, which is the potential's less what the bare slabs gain in DFT. Band edges are those of the unstrained bulk crystals in HSE06, plus any spin–orbit shift from r²SCAN in VASP, lined up by the atoms' potentials in each slab's middle, and followed to the interface along any field there.", "check_against_measurements": {"summary": "The barriers were compared with published measurements on 249 pairs, whatever face was measured and with a pair's two barriers related by its measured gap, and were 0.45 eV off for electrons and 0.53 for holes (root mean square), with the largest misses on wide gaps. Their differences between two substrates under one metal beat predicting none, though for electrons only narrowly without the gaps of over 5 eV, but those between two metals on one substrate didn't: they were 0.44 eV off against 0.38, though 70% of those measured at 0.2 eV or more had the right sign. The works were compared with those of 62 pairs, mostly from liquid drops on ceramics or glass and then raised by 28% (the median by which the solid metals' calculated surface energies exceed their liquids' measured surface tensions), and were 0.76 J/m² too high on average, most of all on nitrides, SiC and diamond, and their differences were worse than predicting none (1.04 against 0.54 J/m²). The dipole is unchecked. Where two metals' barriers were calculated to differ by 0.65 eV or more, the measured difference was typically a third of that, so a ranking of metals is the calculation's, and may not hold in real contacts. The 25 electron barriers that were calculated at 0.6 eV or less, with 1.5 eV or more for holes, were 0.5 eV too low on average. About a fifth of the library was added after this comparison: most of its magnets, ordered alloys and semimetals, every crystal of over 24 atoms, and those with Pr, Nd or a noble gas. Eleven electron barriers with those metals, seven of them Cr's, were then 0.77 eV off, or 0.43 without Cr on BN, which was 2.2 eV too low. Three more were stopped unfinished.", "properties": {"electron barrier": {"bar": "missed, with an error in a change of substrate of 0.63 eV, against a bar of 0.40 and 1.31 for predicting no change", "least_change_taken_as_resolved": "0.65 eV"}, "hole barrier": {"bar": "missed, with an error in a change of substrate of 0.80 eV, against a bar of 0.40 and 1.71 for predicting no change", "least_change_taken_as_resolved": "0.8 eV"}}, "failed": {"a barrier's change between two metals on one substrate": "an error of 0.44 eV, against a bar of 0.40 and 0.38 for predicting no change", "work of separation": "an error in a change of 1.04 J/m², against a bar of 0.45 and 0.54 for predicting no change"}}, "warnings": ["Nothing tests how far the two crystals would react in time, or whether this interface could be grown. Other faces, endings or oxygen contents can give very different values."], "caution": "Some of these results are doubtful; see the notes after them.", "substrate": {"formula": "MgAs4", "space_group": "P4_12_12", "lattice_lengths_A": [5.401, 5.401, 15.846], "face": "(100)", "cells_in_the_ending": 1, "outer_planes_before_relaxing": "Mg, As at 0.9 Å, As₂ at 1.5 Å, As at 2.0 Å (the cut goes through a plane of As₃, and leaves it partly filled, with As)", "on_the_relaxed_bare_face": "each element's outermost atom lies at a depth of 0.0 Å for As and 0.2 Å for Mg", "hse06_gap_eV": 1.4, "r2scan_rvv10_gap_without_spin_orbit_coupling_eV": 1.08, "spin_orbit_coupling_included": true, "bare_ionisation_energy_eV": 4.85, "bare_electron_affinity_eV": 3.45}, "film": {"formula": "W", "space_group": "Im-3m", "lattice_lengths_A": [3.159, 3.159, 3.159], "face": "(110)", "cells_in_the_ending": 1, "outer_planes_before_relaxing": "W, W at 2.2 Å", "note": "The lattice lengths are the unstrained crystal's, and the bare levels the strained film's.", "bare_work_function_eV": 4.96}, "fit": "12 cells of W(110) on 1 of MgAs₄(100), with [1-1-1] along [010], in 85.6 Å² and 162 atoms; the film is strained by +2.4% and −1.3% in the plane and −0.3% along its normal", "values": {"electron_barrier_eV": 1.09, "hole_barrier_eV": 0.31, "work_of_separation_J_per_m2": 2.54, "shortest_distance_across_A": 2.53, "interface_dipole_eV": 0.42}, "standard_errors": {}, "definitions": {"electron_barrier_eV": "The substrate's conduction edge less the Fermi level.", "hole_barrier_eV": "The Fermi level less the substrate's valence edge.", "work_of_separation_J_per_m2": "The energy to part the interface into two relaxed slabs, with the film still strained.", "shortest_distance_across_A": "The shortest distance between an atom of the substrate and one of the film.", "interface_dipole_eV": "How far joining raises the film's levels against the substrate's, from where a common vacuum level puts them."}, "search": ["the learned potential PET-MAD, with D3's dispersion, relaxed 32 placings of 2 pairs of endings, and has a work of separation of 2.26 J/m² for this one", "MgAs₄ ends, before relaxing and in one cell of its face, in Mg, As at 0.9 Å, As₂ at 1.5 Å, As at 2.0 Å (the cut goes through a plane of As₃, and leaves it partly filled, with As)"], "other_endings": [], "bonding": "shortest distance across 2.53 Å (W–As, the film's atom first); contacts within 1.17 times their covalent radii and 0.7 Å of both atoms' shortest: W–As 19.9 per nm² at 2.53–3.17 Å, W–Mg 5.8 per nm² at 2.73–3.12 Å", "structure": {"cell_A": [[5.401, 0.0, 0.0], [0.0, 15.846, 0.0], [0.0, 0.0, 50.4]], "symbols": "Mg As As As As Mg As As As As As As As As Mg Mg As As As As As As As As Mg Mg As As As As As As As As Mg Mg As As As As As As As As Mg Mg As As As As As As As As Mg Mg As As As As As As As As Mg Mg As As As As As As As As Mg Mg As As As As As As As As Mg As As As As Mg W W W W W W W W W W W W W W W W W W W W W W W W W W W W W W W W W W W W W W W W W W W W W W W W W W W W W W W W W W W W W W W W W W W W W W W W", "substrate_atoms": 90, "positions_from_the_learned_potential_A": [[1.71, 11.59, 6.96], [3.16, 13.8, 6.75], [0.35, 0.22, 8.0], [2.86, 9.39, 7.47], [4.82, 12.49, 7.96], [1.17, 8.07, 9.02], [2.42, 14.98, 8.76], [5.26, 2.16, 9.12], [3.48, 10.89, 9.3], [4.89, 5.96, 9.44], [0.49, 13.81, 9.74], [1.85, 3.29, 9.98], [0.07, 10.02, 10.37], [3.17, 7.16, 10.65], [4.32, 0.04, 10.73], [1.68, 11.9, 11.37], [0.38, 4.74, 11.34], [2.81, 1.98, 11.78], [4.46, 8.67, 12.09], [3.26, 13.89, 12.24], [2.16, 5.94, 12.48], [0.95, 0.75, 12.72], [2.58, 9.9, 12.89], [5.04, 12.63, 13.3], [3.77, 3.96, 13.42], [1.07, 7.92, 13.99], [2.34, 15.1, 14.11], [5.28, 1.98, 14.52], [3.65, 11.14, 14.69], [4.86, 5.94, 14.93], [0.54, 13.87, 15.18], [1.75, 3.22, 15.42], [0.12, 9.9, 15.59], [3.06, 7.18, 16.0], [4.33, 0.0, 16.12], [1.63, 11.88, 16.69], [0.36, 4.71, 16.81], [2.82, 1.98, 17.22], [4.45, 8.67, 17.39], [3.24, 13.86, 17.63], [2.16, 5.94, 17.88], [0.95, 0.75, 18.12], [2.58, 9.9, 18.29], [5.04, 12.63, 18.7], [3.77, 3.96, 18.82], [1.07, 7.92, 19.39], [2.34, 15.1, 19.51], [5.28, 1.98, 19.92], [3.65, 11.14, 20.1], [4.86, 5.94, 20.33], [0.54, 13.87, 20.58], [1.75, 3.22, 20.82], [0.12, 9.9, 20.99], [3.06, 7.18, 21.4], [4.33, 0.0, 21.52], [1.63, 11.88, 22.09], [0.36, 4.71, 22.21], [2.82, 1.98, 22.62], [4.45, 8.67, 22.8], [3.24, 13.86, 23.03], [2.16, 5.94, 23.28], [0.95, 0.75, 23.52], [2.58, 9.9, 23.69], [5.04, 12.63, 24.1], [3.77, 3.96, 24.22], [1.07, 7.92, 24.79], [2.34, 15.1, 24.91], [5.28, 1.98, 25.32], [3.65, 11.14, 25.5], [4.81, 5.93, 25.77], [0.46, 13.95, 25.93], [1.72, 3.32, 26.21], [0.11, 9.89, 26.4], [2.98, 7.13, 26.82], [4.27, 0.04, 26.89], [1.04, 12.16, 27.76], [0.28, 4.71, 27.68], [2.92, 2.19, 28.01], [4.43, 8.58, 28.17], [3.37, 13.67, 28.49], [1.91, 6.17, 28.78], [1.58, 0.2, 28.17], [2.72, 10.26, 28.56], [4.41, 11.73, 29.6], [2.99, 4.05, 29.97], [3.02, 15.37, 30.3], [0.08, 2.78, 30.72], [2.12, 9.95, 30.84], [0.81, 13.23, 30.78], [0.13, 0.1, 30.2], [3.32, 13.04, 43.65], [2.42, 14.36, 41.51], [3.32, 13.04, 39.29], [2.42, 14.35, 37.05], [3.31, 13.02, 34.79], [2.37, 14.41, 32.59], [2.42, 10.4, 43.65], [1.52, 11.72, 41.51], [2.42, 10.4, 39.29], [1.52, 11.72, 37.05], [2.45, 10.39, 34.83], [1.55, 11.71, 32.63], [1.52, 7.75, 43.65], [0.62, 9.08, 41.51], [1.52, 7.76, 39.29], [0.63, 9.09, 37.05], [1.54, 7.75, 34.84], [0.61, 9.01, 32.66], [0.62, 13.04, 43.65], [5.12, 14.36, 41.51], [0.62, 13.04, 39.29], [5.11, 14.35, 37.05], [0.6, 13.05, 34.82], [5.06, 14.41, 32.69], [5.12, 10.4, 43.65], [4.22, 11.72, 41.51], [5.12, 10.4, 39.29], [4.22, 11.72, 37.04], [5.14, 10.41, 34.8], [4.23, 11.72, 32.42], [4.22, 7.75, 43.65], [3.32, 9.08, 41.51], [4.22, 7.76, 39.29], [3.33, 9.09, 37.06], [4.25, 7.73, 34.88], [3.41, 8.99, 32.7], [3.32, 5.11, 43.65], [2.42, 6.44, 41.51], [3.32, 5.12, 39.29], [2.42, 6.44, 37.07], [3.31, 5.13, 34.86], [2.43, 6.39, 32.66], [2.42, 2.47, 43.65], [1.52, 3.8, 41.51], [2.42, 2.48, 39.29], [1.52, 3.8, 37.07], [2.44, 2.48, 34.84], [1.55, 3.83, 32.63], [1.52, 15.68, 43.65], [0.62, 1.16, 41.51], [1.52, 15.68, 39.29], [0.62, 1.16, 37.06], [1.52, 15.68, 34.86], [0.64, 1.2, 32.74], [0.62, 5.11, 43.65], [5.12, 6.44, 41.51], [0.62, 5.12, 39.29], [5.13, 6.44, 37.07], [0.62, 5.12, 34.85], [5.13, 6.42, 32.7], [5.12, 2.47, 43.65], [4.22, 3.8, 41.51], [5.12, 2.48, 39.29], [4.22, 3.8, 37.07], [5.13, 2.49, 34.86], [4.2, 3.84, 32.66], [4.22, 15.68, 43.65], [3.32, 1.16, 41.51], [4.22, 15.68, 39.29], [3.32, 1.16, 37.06], [4.19, 15.7, 34.84], [3.33, 1.18, 32.6]], "relaxed_positions_A": [[1.71, 11.59, 6.96], [3.16, 13.8, 6.75], [0.35, 0.22, 8.0], [2.86, 9.39, 7.47], [4.82, 12.49, 7.96], [1.17, 8.07, 9.02], [2.42, 14.98, 8.76], [5.26, 2.16, 9.12], [3.48, 10.89, 9.3], [4.89, 5.96, 9.44], [0.49, 13.81, 9.74], [1.85, 3.29, 9.98], [0.07, 10.02, 10.37], [3.17, 7.16, 10.65], [4.32, 0.04, 10.73], [1.68, 11.9, 11.37], [0.38, 4.74, 11.34], [2.81, 1.98, 11.78], [4.46, 8.67, 12.09], [3.26, 13.89, 12.24], [2.16, 5.94, 12.48], [0.95, 0.75, 12.72], [2.58, 9.9, 12.89], [5.04, 12.63, 13.3], [3.77, 3.96, 13.42], [1.07, 7.92, 13.99], [2.34, 15.1, 14.11], [5.28, 1.98, 14.52], [3.65, 11.14, 14.69], [4.86, 5.94, 14.93], [0.54, 13.87, 15.18], [1.75, 3.22, 15.42], [0.12, 9.9, 15.59], [3.06, 7.18, 16.0], [4.33, 0.0, 16.12], [1.63, 11.88, 16.69], [0.36, 4.71, 16.81], [2.82, 1.98, 17.22], [4.45, 8.67, 17.39], [3.24, 13.86, 17.63], [2.16, 5.94, 17.88], [0.95, 0.75, 18.12], [2.58, 9.9, 18.29], [5.04, 12.63, 18.7], [3.77, 3.96, 18.82], [1.07, 7.92, 19.39], [2.34, 15.1, 19.51], [5.28, 1.98, 19.92], [3.65, 11.14, 20.1], [4.86, 5.94, 20.33], [0.54, 13.87, 20.58], [1.75, 3.22, 20.82], [0.12, 9.9, 20.99], [3.06, 7.18, 21.4], [4.33, 0.0, 21.52], [1.63, 11.88, 22.09], [0.36, 4.71, 22.21], [2.82, 1.98, 22.62], [4.45, 8.67, 22.8], [3.24, 13.86, 23.03], [2.16, 5.94, 23.28], [0.95, 0.75, 23.52], [2.58, 9.9, 23.69], [5.04, 12.63, 24.1], [3.77, 3.96, 24.22], [1.07, 7.92, 24.79], [2.34, 15.1, 24.91], [5.28, 1.98, 25.32], [3.65, 11.14, 25.5], [4.8, 5.93, 25.8], [0.49, 13.9, 25.96], [1.7, 3.32, 26.25], [0.06, 9.88, 26.47], [2.92, 7.06, 26.84], [4.33, 0.08, 26.83], [1.81, 12.12, 27.39], [0.24, 4.69, 27.71], [2.91, 2.1, 28.01], [4.23, 8.66, 28.2], [3.08, 14.32, 28.53], [1.91, 6.06, 28.84], [1.44, 0.2, 28.06], [2.13, 9.84, 28.55], [4.89, 10.02, 30.85], [3.0, 3.9, 30.04], [3.72, 15.35, 30.81], [0.17, 2.77, 30.87], [2.3, 10.16, 30.93], [0.73, 13.06, 30.86], [0.99, 0.06, 30.5], [3.38, 13.05, 43.85], [2.48, 14.38, 41.71], [3.38, 13.06, 39.49], [2.48, 14.38, 37.25], [3.38, 13.06, 35.01], [2.41, 14.36, 32.8], [2.48, 10.41, 43.85], [1.58, 11.74, 41.71], [2.48, 10.42, 39.49], [1.58, 11.74, 37.24], [2.51, 10.4, 35.03], [1.65, 11.76, 32.82], [1.58, 7.77, 43.85], [0.68, 9.1, 41.71], [1.58, 7.78, 39.49], [0.69, 9.1, 37.26], [1.62, 7.76, 35.05], [0.73, 9.02, 32.82], [0.68, 13.05, 43.85], [5.18, 14.38, 41.71], [0.68, 13.06, 39.49], [5.17, 14.38, 37.25], [0.67, 13.06, 35.04], [5.13, 14.4, 32.79], [5.18, 10.41, 43.85], [4.28, 11.74, 41.71], [5.18, 10.42, 39.49], [4.28, 11.74, 37.25], [5.21, 10.42, 35.0], [4.32, 11.75, 32.78], [4.28, 7.77, 43.85], [3.38, 9.1, 41.71], [4.28, 7.78, 39.49], [3.39, 9.11, 37.25], [4.33, 7.76, 35.05], [3.43, 9.01, 32.88], [3.38, 5.13, 43.85], [2.48, 6.46, 41.71], [3.38, 5.14, 39.49], [2.48, 6.45, 37.26], [3.36, 5.14, 35.04], [2.5, 6.42, 32.89], [2.48, 2.49, 43.85], [1.58, 3.81, 41.71], [2.48, 2.49, 39.49], [1.58, 3.81, 37.26], [2.47, 2.52, 35.03], [1.58, 3.85, 32.81], [1.58, 15.69, 43.85], [0.68, 1.17, 41.71], [1.58, 15.7, 39.49], [0.68, 1.17, 37.26], [1.55, 15.69, 35.03], [0.67, 1.25, 32.93], [0.68, 5.13, 43.85], [5.18, 6.46, 41.71], [0.68, 5.14, 39.49], [5.18, 6.45, 37.27], [0.66, 5.13, 35.03], [5.21, 6.43, 32.9], [5.18, 2.49, 43.85], [4.28, 3.81, 41.71], [5.18, 2.49, 39.49], [4.28, 3.81, 37.27], [5.16, 2.52, 35.04], [4.23, 3.83, 32.81], [4.28, 15.69, 43.85], [3.38, 1.17, 41.71], [4.28, 15.7, 39.49], [3.38, 1.17, 37.25], [4.24, 15.72, 35.01], [3.33, 1.2, 32.79]], "largest_force_eV_per_A": 0.073}, "notes_on_the_results": {"known_limit": "Against measurements of liquid metals on crystals with a gap, this method's works of separation did worse than predicting no change. They are those of ideal, clean faces, and can be many times the measured ones, above all on diamond, SiC and nitrides. ", "warnings": ["MgAs₄'s bare levels, and so the dipole, are those of its partly filled plane, and may be far from a real surface's. So may the line-up, where the crystals hardly bond.", "The joined cell has rearranged, moving an atom of As in MgAs₄ by 2.9 Å, and another search could end elsewhere.", "The crystals have begun to react or mix, and the values include that. These atoms have lost at least half of their shortest bonds to their own crystal, and are bonded to the other: 2 As of MgAs₄ (from As to W)."]}, "run_times": ["structure search with the learned potential PET-MAD and D3 (162 atoms): 523 s on 16 vCPUs (AMD EPYC).", "r²SCAN+rVV10 potentials and edges of a bulk crystal in our DFT code (20 atoms): 9 s on 16 vCPUs (AMD EPYC).", "HSE06 band edges of a bulk crystal in our DFT code (20 atoms): 27 s on 16 vCPUs (AMD EPYC).", "r²SCAN+rVV10 relaxation of a slab in our DFT code, 3 runs (72 to 162 atoms): 83 to 3,531 s each on 16 vCPUs (AMD EPYC).", "r²SCAN+rVV10 single point of a slab in our DFT code, 3 runs (72 to 162 atoms): 73 to 481 s each on 16 vCPUs (AMD EPYC)."]}